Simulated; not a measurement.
{"property": "local vibrational modes of a defect", "host": "zinc-blende GaAs", "formula": "GaAs", "defect": "Ga on a site of As paired with an interstitial H", "symbol": "Ga_As–H_i", "charge": "-1", "space_group_of_the_host": "F-43m", "series": ["Local modes of an interstitial H paired with another defect, in zinc-blende GaAs", "Local modes of Ga_As–H_i in zinc-blende GaAs, by charge", "Local modes of Ga_As–H_i(-1) across hosts"], "method": "Every value is calculated by DFT, and not measured, in the plane-wave PAW program VASP 6.6.1, and is in the meta-GGA r²SCAN unless it's under another method's name. The cell has 64 sites, on the lattice of r²SCAN in our DFT code, with a shifted 2×2×2 k-mesh, a cutoff of 500 eV and the PAW files As_GW, Ga_d_GW and H_GW. Its charge has a uniform background, and its forces no correction for that. Each run began with a rough one in PBEsol, from neutral atoms, whose mismatch in charge can set off a BRMIX warning there. The form and spin that it starts from were the lowest at this charge in HSE06, in a search of many sites, shapes and spins in our DFT code, on an earlier build, in which this charge is stable for some Fermi levels. That leaves out states whose carrier spreads into the host's bands. Such a search misses a lower form in about 4% of cases. r²SCAN relaxed that start, and moved the light atom (H#1) by ±0.02 Å along three axes. The other force constants began as the perfect supercell's in r²SCAN, with guessed springs for new bonds. Those that a local mode needs were then calculated, by further moves along it, until at least 95% of it lay along calculated moves. That analysis is by our own code. To compare methods, r²SCAN, the screened hybrid HSE06 and the GGAs PBEsol and RPBE were each set to relax the defect in a cell of 64 sites with one k-point, and to move it there along the highest of those modes, up to three (only the highest of a degenerate set), allowing for a small change in their shape. All keep that one lattice. Each method's own would change its values. A stretch's anharmonic levels solve Schrödinger's equation on r²SCAN's curve along that mode alone. That leaves out its coupling to bends, rotation and the neighbours' own motion, which matters most for H between two atoms or in a strong hydrogen bond. There is no dispersion term, spin–orbit coupling, temperature or zero-point expansion of the lattice.", "lab_check": "For modes of H, r²SCAN passed a check against 43 measured lines, mostly stretches, in Si, Ge, III–V and II–VI compounds and oxides. Taking the anharmonic fundamental where one is given, it was 3.3% off on average and 12% at worst, and its changes between defects in one host were 15% off, with the right sign in all 61 that were over 3%. Ten of those stretches have only a harmonic value, which was 5% too high on average. With the same anharmonic shifts, HSE06 was about 4% off (mostly too high), PBEsol 6% (mostly too low) and RPBE 3%. Over both H and heavier atoms, 45 isotope shifts were 4.6% off. Most of the measured lines were read in abstracts, reviews and tables, and no mode in a gap of the host's bands was among them.", "known_error": "No larger cell was tried in this host. In silicon, a cell of this size with this k-mesh mostly gave wavenumbers up to 3% lower than one of 216 sites, and another structure for H beside Pt or Ag. Harder PAW files at 950 eV changed 115 defects' modes by 0.5% on average and 7% at most. Moving every atom changed three defects' by at most 0.2%. A mode near a band's edge can count as local in one cell and not in another, and one can be missed if it's weakly localised, above all in a gap, or if it lies mostly on a displaced neighbour. Under 1,000 cm⁻¹ HSE06's values, which come from its forces, are now and then rough. ", "definitions": "A local mode here lies outside the perfect crystal's phonon bands (over 1% above their top, or in a gap and 2.5% clear of them), and has at least 30% of its kinetic energy on the light atoms and their neighbours. The defect's other atoms may have modes of their own, which are given apart, and only where they were calculated and lie over 2% above the bands. The point group is that of the atoms within about 3 Å of the defect, to 0.05 Å. Modes that it makes degenerate are given as one, at their mean, since the cell's shape and its k-points can split them, and can lower the point group too. Wavenumbers are harmonic unless they're called anharmonic, and are for each element's commonest isotope. Whether a mode shows in infrared absorption or Raman scattering isn't calculated. A light atom's force constants and own wavenumbers are with every other atom held, along its three principal axes, and aren't lines of a spectrum. Its quartiles are those of the wavenumbers among which its kinetic energy along that axis is shared once all atoms move. Inside the host's bands these are rough, since they rest mostly on the perfect crystal's force constants, and are no sharp lines. A small v is a vacancy.", "notes": ["A light atom's bond is 0.6% off that of the search, whose cell had 216 sites, so this cell may be too small for it."], "structure_in_r²SCAN": {"shape": "One Ga lies on a 4-fold site of As, with 1 H at 1.66 Å and 4 Ga at 2.36 to 2.98 Å. One H lies between the sites, with 2 Ga at 1.62 to 1.66 Å. Those two atoms are 1.66 Å apart.", "point_group": "Cs", "atoms_Å": {"H#1": "0.000 0.000 0.000", "Ga#2": "-1.126 -0.311 -1.126", "Ga#3": "0.572 1.448 0.572"}, "largest_force_left_eV/Å": 0.006}, "electrons_in_r²SCAN": {"net_spin_μB": 0, "least_gap_within_one_spin_at_the_k_point_eV": 1.31, "energies_of_other_net_spins_above_it_unrelaxed_with_64_sites_and_one_k_point_eV": {"2 μB": 1.39}}, "top_of_the_host's_phonon_bands_in_r²SCAN": "285 cm⁻¹, from the force constants of a perfect cell of 216 sites. Those lack the long-range field of the longest longitudinal optical waves, which may lie higher, or in a gap. Without that field a gap among the optical bands can also close, and a mode in it then isn't listed.", "local_modes": [{"r²SCAN_wavenumber_cm⁻¹": 1896, "degeneracy": 1, "lies": "565% above the host's phonon bands", "motion": "H#1 moves to and fro between Ga#2 and Ga#3, lengthening one distance as it shortens the other: an asymmetric stretch.", "shares_of_its_kinetic_energy": {"H#1": 0.99}, "moves_for_a_longest_of_1": {"H#1": "-0.57 -0.60 -0.57"}, "changes_of_bonds_with_those_moves": {"H#1–Ga#2": -0.91, "H#1–Ga#3": 0.92}, "direction_of_H#1's_move": "1° from a ⟨111⟩ direction", "isotopes_in_r²SCAN": [{"change": "D in place of H at H#1", "wavenumber_cm⁻¹": 1345, "shift_cm⁻¹": -550.3, "ratio_of_H's_to_D's": 1.409}], "anharmonic_in_r²SCAN": {"fundamental_cm⁻¹": "not given, as the stretch pulls on the neighbours too hard for one coordinate to describe it, which makes its harmonic value rough too", "change_in_Ga#2–H#1_in_Å_and_energy_in_eV": ["-0.306 0.904", "-0.153 0.203", "0.000 0.000", "0.153 0.192", "0.306 0.834"]}, "by_method_with_64_sites_and_one_k_point_cm⁻¹": {"r²SCAN": 1859, "HSE06": 1812, "PBEsol": 1637, "RPBE": 1606}, "methods'_range_as_%_of_their_mean": 14.6}, {"r²SCAN_wavenumber_cm⁻¹": 934, "degeneracy": 1, "lies": "227% above the host's phonon bands", "shares_of_its_kinetic_energy": {"H#1": 0.96, "Ga#2": 0.02}, "moves_for_a_longest_of_1": {"H#1": "0.42 -0.80 0.42"}, "changes_of_bonds_with_those_moves": {"H#1–Ga#2": 0.45, "H#1–Ga#3": 0.43}, "direction_of_H#1's_move": "18° from a ⟨111⟩ direction", "isotopes_in_r²SCAN": [{"change": "D in place of H at H#1", "wavenumber_cm⁻¹": 675, "shift_cm⁻¹": -259.0, "ratio_of_H's_to_D's": 1.384}], "by_method_with_64_sites_and_one_k_point_cm⁻¹": {"r²SCAN": 958, "HSE06": 980, "PBEsol": 1007, "RPBE": 1038}, "methods'_range_as_%_of_their_mean": 8.1}, {"r²SCAN_wavenumber_cm⁻¹": 395, "degeneracy": 1, "lies": "39% above the host's phonon bands", "motion": "H#1 moves across its bonds to Ga#2 and Ga#3: a bend, or wag.", "shares_of_its_kinetic_energy": {"H#1": 0.91}, "moves_for_a_longest_of_1": {"H#1": "-0.71 0.00 0.71"}, "direction_of_H#1's_move": "0° from a ⟨110⟩ direction", "isotopes_in_r²SCAN": [{"change": "D in place of H at H#1", "no_value": "It then mixes with other modes, or no longer counts as local."}], "note": "In a cell of 64 sites with one k-point it changed its shape, or by over 6%, so its value is less sure, and the methods aren't compared on it."}], "light_atoms_in_r²SCAN": [{"atom": "H#1", "neighbours_Å": {"Ga#2": 1.623, "Ga#3": 1.659}, "angle_between_them_°": 130, "principal_axes": [{"axis": "-0.57 -0.60 -0.57", "force_constant_eV/Å²": 13.2, "own_wavenumber_cm⁻¹": 1890, "quartiles_cm⁻¹": [1900, 1900, 1900]}, {"axis": "0.42 -0.80 0.42", "force_constant_eV/Å²": 3.1, "own_wavenumber_cm⁻¹": 914, "quartiles_cm⁻¹": [930, 930, 930]}, {"axis": "-0.71 0.00 0.71", "force_constant_eV/Å²": 0.54, "own_wavenumber_cm⁻¹": 382, "quartiles_cm⁻¹": [400, 400, 400]}], "harmonic_zero_point_energy_saved_by_D_meV": 57}], "bonds_by_method_with_64_sites_and_one_k_point_Å": {"mean from H#1 to Ga#2 and Ga#3": {"r²SCAN": 1.645, "HSE06": 1.654, "PBEsol": 1.673, "RPBE": 1.679}}, "host_crystal": {"primitive_cell_Å": ["2.8340 -2.8341 0.0000", "-2.8340 0.0000 -2.8340", "2.8340 2.8341 0.0000"], "supercell_matrices": {"64 sites": [[2, 4, 2], [2, 0, 2], [2, 0, -2]]}}, "run_times": ["r²SCAN relaxation, force constants and local modes, in VASP, in the small cell, on a 2×2×2 k-mesh (65 atoms): 3,651 s on 32 vCPUs (AMD EPYC).", "r²SCAN relaxation and displacements, in VASP, in the small cell (65 atoms): 1,195 s on 16 vCPUs (Intel Xeon).", "HSE06 relaxation and displacements, in VASP, in the small cell (65 atoms): 2,031 s on 32 vCPUs (AMD EPYC).", "PBEsol relaxation and displacements, in VASP, in the small cell (65 atoms): 732 s on 16 vCPUs (AMD EPYC).", "RPBE relaxation and displacements, in VASP, in the small cell (65 atoms): 583 s on 16 vCPUs (Intel Xeon).", "r²SCAN single point at another spin, in VASP, in the small cell (65 atoms): 190 s on 32 vCPUs (AMD EPYC)."]}